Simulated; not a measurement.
{"film": "amorphous In–Ga–Zn oxide (In:Ga:Zn = 1:4:1)", "defect": "one Cl in place of an O", "series": "Cl atoms in place of O in amorphous In–Ga–Zn oxide (In:Ga:Zn = 1:4:1), from site to site", "method": "Plane-wave PAW DFT in our DFT code, at the one k-point (¼, ¼, ¼) and at the film's own fixed lattice. r²SCAN found the structures, with the middle of a smooth cutoff at 330 eV in the searches and then at 540 eV. HSE06, DD-PBE0 and HISS are single points at those structures, at 510 eV. DD-PBE0 has 1/ε∞ = 0.294 of exact exchange, by the film's calculated ε∞, and HISS is a double range-separated hybrid. An even number of electrons was relaxed without spin, and then tested for a lower magnetic state in r²SCAN, but not in the hybrids. \"HSE06, relaxed\" is no single point, but has each structure converged again in HSE06. At each charge DFT relaxed starting structures about the site. Where a first round of those gave a form of the wanted sort, with an even number of electrons, a learned potential proposed more. The lowest form of that sort was taken, which needn't be the lowest in the cell. Where hops were searched, it then settled, step by step, into any lower minimum that it reaches with its charge kept, either over less than 0.2 eV or, if that minimum is no hop away, by a way no higher than its lowest hop. The film wasn't annealed about it. At +1 it's the ion Cl⁻ at the chosen O's site, or within 2.5 Å of it. At −1, r²SCAN searched for a form that traps two further electrons on metals, of which one lies within 4.2 Å of that site or of the ion. Where there is none, or the level (+1/−1) lies over the conduction edge, it's a shallow donor as far as this search shows, and any such trap is at most metastable. Its starts had the ion at or beside its site, so that form and level are for an ion that has had no time to diffuse away. Parting into a neutral vacancy and a distant ion is often lower, and is estimated apart, where both were calculated. That adds the vacancy's formation energy to that of the added ion that is its cell's lowest in r²SCAN, with no interaction or barrier. Charge 0 wasn't searched, since all three traps of one electron that we tested gave it to the band in a larger cell. A hop moves the defect by over 1.5 Å, or changes which anions are bonded to each other. It keeps its charge all the way, and in r²SCAN has a barrier back of at least 0.15 eV. Ways on which the charge leaves for a band weren't aimed at, and don't count. A move of under 2.5 Å counts only if the ion both loses a metal and gains one. Changing places with an O was hardly searched. A hop may only cross the void that it's in, and leaving that can take several times as much, so the lowest doesn't show how mobile it is. Its hops were aimed at places between the film's atoms. Most leave its own site vacant, though an O may move in. Those by way of a second vacancy, which may be far lower, weren't searched. A hop's barrier is r²SCAN's highest saddle over the start, with no zero-point energy or correction for images. Where it has several, those within 0.1 eV of that one were tested too, and some lower ones, as where its prefactor is large. Its rate adds the waiting time over any of them that lengthens the wait by a quarter or more in some method. An untested one may still be the slowest. A rate is along that one way, and counts no time in any minimum but the start. A hop's end may fall further. A single hop may be undone, so these aren't the activation energies of diffusion. Climbing-image nudged elastic bands (NEBs) ran towards the likeliest neighbouring minima. A saddle was sought at each hump, and any that converged was relaxed down both sides, until saddles, or NEBs with no hump, joined the two ends, or a few rounds had run. The lowest hops found are given, with each sort of end in turn. Rates are from harmonic transition-state theory with quantum modes and no thermal expansion, times Skodje and Truhlar's tunnelling factor for a parabolic barrier. A prefactor is one saddle's rate divided by exp(−barrier/kT), so it includes the zero-point energy, which the barrier leaves out. Every method's rate has r²SCAN's prefactor, in which any other mode within 15 cm⁻¹ of zero counts as 15. The modes are the whole cell's, at the lower cutoff. Structures and charges are r²SCAN's. A way that was still unjoined after a few rounds of NEBs was dropped, unless those put it under every joined hop, in which case more were run. In, Ga and Zn count as bonded to O, F or N within 2.65, 2.35 and 2.5 Å, and to Cl within 0.35 more. Two anions are bonded within 2.1 Å, or 2.3 with Cl. A metal's count of O leaves out an added O₂. Its bond to O is broken or made if it passes that length by 0.15 Å on both sides.", "film's_making": "The film is modelled by 8 cubic, periodic and stoichiometric cells of 174 atoms, with no surface and no hydrogen of their own. A learned potential cooled each from a melt, at 10 K/ps from 1,900 to 700 K, at no pressure. r²SCAN relaxed the cells to zero pressure, though a cube keeps a shear stress of about 1 GPa, and aged them: it put a vacancy (neutral, and +2) or a proton at each O, or a hydride beside each metal atom, relaxed, undid that and relaxed again, and kept any form that was over 0.04 eV lower with no O–O or metal–metal bond. A wider search can still find lower ones. A sputtered or ALD film isn't made so, and its structure may differ.", "known_errors": "At 14 sites of seven such defects in two compositions, r²SCAN's search was repeated with about twice the starts and paths. Two, of F and Cl in an O's place, found lower starts and hadn't ended. Of the others' 14 lowest barriers, eight stayed within 0.05 eV, and six fell, by 3 to 23%, so a lower hop is often missed. Converged again in cells four times as large, in r²SCAN at the lower cutoff, 13 barriers moved by 0.06 eV (root mean square; 4% of their mean), and one of them by about 20%. Another, which moves 26 atoms, didn't converge there. At the same structures, 94 r²SCAN barriers, none of them O₂'s, differed in VASP by 0.05 eV (root mean square; 4% of their mean), and the oxide ion's by 9%. Against the RPA at the same structures, 131 barriers of F, Cl, N₂ and the oxide ion differed by 8% in r²SCAN, 4% in HSE06, 5% in DD-PBE0 and 14% in HISS (root mean squares, over their mean of 1.3 eV). These defects' prefactors weren't tested, and nor was the harmonic approximation.", "lab_check": "We know of no measured barrier or rate that is surely this defect's, so these values are unchecked.", "cell": {"atoms": "In12 Ga48 Zn12 O102", "side_Å": 12.86, "film's_density_g/cm³": 5.53}, "site": "cell 5, site 133 (Ga3Zn), an O that was chosen at random, apart from its cell's others", "charges": [{"charge": "+1", "start": {"it_is": "a chloride ion", "its_anions": [{"atom": "Cl", "its_metals_(and_how_many_O_each_has)": "Ga at 2.26 Å (3 O), Ga at 2.31 Å (3 O), Zn at 2.64 Å (5 O), Ga at 2.66 Å (4 O)", "Bader_charge_e": -0.62}]}, "search": "18 relaxations at neighbouring places, 10 NEBs and 10 saddles, some of which may be the same", "hops": [{"hop": "Cl moves to another place", "its_move_Å": 4.74, "its_metals": {"kept": "none", "lost": "Ga3Zn", "gained": "Ga2"}, "from_its_site_at_the_start_and_the_end_Å": [0.5, 4.6], "an_O_ends_within_1_Å_of_where_it_was": false, "saddles_on_the_way": 3, "film's_change": {"furthest_move": "Cl by 4.74 Å", "move_over_0.5_Å": "1 Cl, 4 O and 1 Ga", "bonds_broken": "1 Ga–O and 2 Zn–O", "bonds_made": "4 Ga–O"}, "saddle": {"its_unstable_mode_moves_most": "O", "its_anions": [{"atom": "Cl", "its_metals_(and_how_many_O_each_has)": "Zn at 2.35 Å (4 O), Ga at 2.58 Å (5 O), Ga at 2.64 Å (5 O)", "Bader_charge_e": -0.67}], "moving_O's_metals": "Ga at 1.77 Å (4 O), Ga at 1.80 Å (4 O)", "atoms_within_3.5_Å_of_the_moving_O_xyz": "O 0.00 0.00 0.00; Ga -1.52 0.61 0.66; Ga 1.68 -0.54 -0.35; O 1.63 -0.14 -2.17; O -1.27 -2.43 -0.28; Zn -1.09 -2.06 1.64; O -1.90 -0.31 2.20; O -1.44 2.34 1.21; Ga 0.95 1.51 -2.54; Cl 1.37 2.71 0.69; O 3.05 0.25 0.64; O 2.28 -2.26 -0.53; O -3.25 0.28 -0.18", "imaginary_wavenumber_cm⁻¹": 130}, "end": {"it_is": "a chloride ion", "its_anions": [{"atom": "Cl", "its_metals_(and_how_many_O_each_has)": "Ga at 2.26 Å (3 O), Ga at 2.58 Å (5 O)", "Bader_charge_e": -0.62}]}, "end_over_the_start_eV": {"r²SCAN": 0.32, "HSE06": 0.36, "DD-PBE0": 0.39, "HISS": 0.56, "HSE06, relaxed": 0.36}, "barrier_eV": {"r²SCAN": 1.33, "HSE06": 1.3, "DD-PBE0": 1.3, "HISS": 1.37, "HSE06, relaxed": 1.3}, "barrier's_range_across_methods": {"eV": 0.08, "percent_of_their_mean": 6}, "zero-point_change_eV": 0.0, "rates": {"100 °C": {"prefactor_THz": 14.0, "log10_of_the_rate_per_second": {"r²SCAN": -4.8, "HSE06": -4.4, "DD-PBE0": -4.5, "HISS": -5.4, "HSE06, relaxed": -4.4}, "range_in_decades": 1.0}, "250 °C": {"prefactor_THz": 14.0, "log10_of_the_rate_per_second": {"r²SCAN": 0.4, "HSE06": 0.6, "DD-PBE0": 0.6, "HISS": -0.1, "HSE06, relaxed": 0.7}, "range_in_decades": 0.7}, "400 °C": {"prefactor_THz": 14.0, "log10_of_the_rate_per_second": {"r²SCAN": 3.2, "HSE06": 3.4, "DD-PBE0": 3.4, "HISS": 2.9, "HSE06, relaxed": 3.5}, "range_in_decades": 0.6}}}], "barriers_of_the_other_hops_that_were_found,_in_r²SCAN_at_the_lower_cutoff_eV": [1.62, 1.8], "notes": ["r²SCAN's search also met a minimum 1.71 eV under the start, with the defect 3.1 Å away and 4 of the atoms moved by over 0.5 Å."]}], "note_on_the_runs": "A run of rough relaxations has up to four, with the time of all and the steps of the longest.", "run_times": ["rough r²SCAN relaxations of a search, in our DFT code, 5 runs (174 atoms): 658 to 1,865 s each on 4 vCPUs (AMD EPYC, Intel Xeon).", "rough r²SCAN bands, with their saddles and descents, in our DFT code, 10 runs (174 atoms): 1,004 to 6,177 s each on 4 vCPUs (AMD EPYC, Intel Xeon).", "r²SCAN saddle search and single point, in our DFT code (174 atoms): 253 s on 8 vCPUs (AMD EPYC).", "single points in HSE06, DD-PBE0, HISS, with the search for lower states, in our DFT code, 2 runs (174 atoms): 45 to 53 s each on one H100.", "HSE06 saddle search and single point, in our DFT code (174 atoms): 30 s on one H100.", "r²SCAN relaxation and single point, in our DFT code (174 atoms): 198 s on 8 vCPUs (AMD EPYC).", "HSE06 relaxation and single point, in our DFT code (174 atoms): 34 s on one H100.", "the whole cell's rough r²SCAN force constants, by finite differences, in our DFT code, 2 runs (174 atoms): 199 to 238 s each on one H100."]}